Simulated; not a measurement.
{"formula": "Y4HfPd15", "space_group": "P4/mmm", "property": "orbital make-up of the electronic states", "method": {"name": "r²SCAN, with Löwdin's projections of the states", "program": "our DFT code", "known_error": "In our tests on 61 crystals, our DFT code and VASP agreed within 0.05 eV on a centre and 1 point on a share nine times in ten, but another choice of orbitals often changes a share by 10 to 60% of itself, and typically moves a centre by 0.1 eV, or by 0.3 for an early metal's d and 0.7 for a metal's p."}, "notes": ["Our DFT code projects the states on free atoms' orbitals, made orthogonal by Löwdin's method, and our own script averages over energy, so counts and shares are approximate.", "A shell's centre is the mean energy of the middle 80% of its filled states, over all its element's atoms, and its marks are the means around their 10% and 90% points. Its count includes its share of the bonds, so a formally empty shell has one too.", "Energies are from the Fermi level, and states are counted down to −12 eV, or −17 for Y 4d and Hf 5d. A shell may have gaps between its marks, so its centre is a mean and needn't be a level. Weight in a distant band can pull a mark far out, and the centre too.", "Densities of states are of both spins, and are converged to about 5%, except beside narrow peaks and in dips. Those at the Fermi level are averaged over about 0.1 eV, so beside a steep edge they take in its tail.", "The d shell of Y is wide enough to take in part of the neighbours' states, so its weight in the filled states and at the Fermi level can be too high.", "These states are calculated without spin–orbit coupling, which would split Hf 5d."], "caution": "Some of these results are doubtful; see the notes after them.", "values": {"filled_shells": {"Y 4d": {"electrons_per_atom": 2.0, "centre_eV": -2.79, "lower_mark_eV": -4.4, "upper_mark_eV": -0.5}, "Hf 5d": {"electrons_per_atom": 2.7, "centre_eV": -3.19, "lower_mark_eV": -4.9, "upper_mark_eV": -0.7}, "Pd 4d": {"electrons_per_atom": 9.3, "centre_eV": -2.7, "lower_mark_eV": -4.3, "upper_mark_eV": -1.0}}, "states_at_the_fermi_level_per_eV_per_atom": 0.27, "mean_states_per_eV_per_atom_in_ranges_from_the_fermi_level": {"−1.5 to 0 eV": 0.94, "−0.3 to 0 eV": 0.44, "0 to 0.3 eV": 0.22, "0 to 1.5 eV": 0.12}, "shares_at_the_fermi_level_percent": {"Pd 4d": 26, "Y 4d": 25, "Hf 5d": 7, "the rest": 42}, "states_at_the_fermi_level_per_eV_per_atom_of_its_element": {"Y 4d": 0.34, "Hf 5d": 0.38, "Pd 4d": 0.096}}, "structure": {"cell": {"a": 4.07, "c": 20.369}, "sites": [["Y", "2g", 0, 0, 0.1977], ["Y", "2g", 0, 0, 0.3989], ["Hf", "1a", 0, 0, 0], ["Pd", "1c", 0.5, 0.5, 0], ["Pd", "2e", 0, 0.5, 0.5], ["Pd", "2h", 0.5, 0.5, 0.1956], ["Pd", "2h", 0.5, 0.5, 0.3987], ["Pd", "4i", 0, 0.5, 0.0935], ["Pd", "4i", 0, 0.5, 0.2974]], "relaxed_in": "r²SCAN", "starting_structure": "a guess, made by putting other elements into another crystal's structure, and relaxing or resizing it with learned potentials"}, "ground_state": {"method": "r²SCAN", "program": "our DFT code", "energy_above_hull_meV_per_atom": 0, "magnetic_order": "none"}, "notes_on_the_results": {"notes": ["Within 1.5 eV of the Fermi level the density of states, per eV and atom and averaged over about 0.1 eV, is highest (1.57) at the lower end of that range. Within 1.5 eV of the Fermi level it is lowest (0.053) at +1.30 eV.", "The rest of the states lies in shells that aren't named, such as most elements' outer s, or in no orbital, as between the atoms. At the Fermi level it is so large that the named shells are a poor description. Most metals' empty p shells aren't projected on, so their neighbours' counts and shares take in part of that weight."]}, "run_times": {"this_property": ["Our DFT code, r²SCAN single point with density of states (20 atoms, 243 k-points, 1,024-point k-mesh for the density of states): 50 s on 16 vCPUs (AMD EPYC)."]}}